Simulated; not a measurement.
{"formula": "Y3NiSn7", "space_group": "Amm2", "property": "plasma frequency and Fermi velocity", "method": {"name": "r²SCAN", "program": "The DFT code and BoltzTraP2 26.3.1", "known_error": "In our tests on 28 metals, its plasma frequencies missed the measured ones by 13% in the median and were mostly too high, most of all in the magnets Fe and FeSn, at 1.7 and 2.6 times the measured."}, "notes": ["BoltzTraP2 interpolated the bands from 2530 irreducible k-points. The sums over the Fermi surface are at 300 K, without spin–orbit coupling. The plasma frequency is Drude's, unscreened. All electrons are taken to have one mean free path λ, which isn't calculated. Correlations that make electrons heavier are left out."], "structure": {"cell": {"a": 4.49, "b": 4.466, "c": 26.874}, "sites": [["Y", "2a", 0, 0, 0], ["Y", "2a", 0, 0, 0.372], ["Y", "2b", 0.5, 0, 0.6861], ["Ni", "2b", 0.5, 0, 0.5559], ["Sn", "2a", 0, 0, 0.1877], ["Sn", "2a", 0, 0, 0.5961], ["Sn", "2a", 0, 0, 0.7811], ["Sn", "2b", 0.5, 0, 0.0961], ["Sn", "2b", 0.5, 0, 0.2815], ["Sn", "2b", 0.5, 0, 0.4646], ["Sn", "2b", 0.5, 0, 0.8945]], "relaxed_in": "r²SCAN", "starting_structure": "a guess, made by putting other elements into another crystal's structure, and relaxing or resizing it with learned potentials"}, "values": {"plasma_frequency_eV": 3.39, "rms_fermi_velocity_1e5_m_per_s": 5.46, "resistivity_times_mean_free_path_1e-16_ohm_m2": 26.0, "lowest_plasma_frequency_eV": 2.65, "highest_plasma_frequency_eV": 3.89, "resistivity_times_mean_free_path_along_best_axis_1e-16_ohm_m2": 20.0, "resistivity_times_mean_free_path_along_worst_axis_1e-16_ohm_m2": 37.3}, "ground_state": {"method": "r²SCAN", "program": "dft", "energy_above_hull_meV_per_atom": 43, "magnetic_order": "none"}, "notes_on_the_results": {"notes": ["The plasma frequency is 3.89 eV along b, 3.50 along a and 2.65 along c, with a root mean square of 3.39. On their own k-mesh, these sums have 0.36 states per eV and atom at the Fermi level.", "The resistivity times λ is 20.0 × 10⁻¹⁶ Ω m² along b, 25.8 along a and 37.3 along c, with a harmonic mean of 26.0."]}, "run_times": {"this_property": ["r²SCAN single point with band energies, 10 runs (11 atoms, 243 k-points): from 18 s (bands at 85 k-points) to 99 s (bands at 1,265 k-points) on 16 vCPUs (AMD EPYC), summing to 8.1 min.", "BoltzTraP2, band interpolation and Boltzmann transport, 5 runs (11 atoms, 6 bands): from 4 s (85 irreducible k-points) to 33 s (2,530 irreducible k-points) on 4 vCPUs (AMD EPYC), summing to 51 s.", "Together these used 2.2 vCPU-hours."]}}